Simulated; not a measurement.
{"reaction": "HfH(CH3O)3 + H2 → HfH2(CH3O)2 + CH3OH", "what": "Hydrogenolysis in the gas: one H of H2 takes the place of CH3O on Hf, and that leaves with the other.", "about": "One reaction of two uncharged molecules in the gas. The first is a precursor for atomic layer or chemical vapour deposition, a fragment of one or the product of its earlier exchanges, and the other a co-reactant, etchant, by-product or radical that it may meet. Such reactions run where doses overlap, and are only analogues of those on a surface. The reaction was listed by rule, so the same pair may react faster in another way, and its molecules may never have been made. Each is taken as a monomer, though some, such as BH3 and many of Al's, dimerise. Formulas show which atoms are joined, and no multiple bonds.", "method": {"program": "PySCF 2.15.1, in Gaussian basis sets with density fitting. Elements beyond Kr have scalar-relativistic core potentials, and lighter ones no relativity.", "search": "The learned potential OrbMol-v2 searched each molecule's shapes, conformers and spins. It sought the path from random guesses with the bonds half made, and by drawing the free molecules together, and followed each saddle down on both sides. Isomers of one complex are taken to interconvert freely.", "structures": "The lowest few forms of each molecule and the lowest path's saddles were relaxed in ωB97X-D3(BJ), in def2-TZVP with def2-SVP on C and H. So were that path's intermediates, and the reactants' complex and the deepest one where the potential binds them by over 34 kJ/mol, in one whole spin. That functional also gave the harmonic vibrations (by finite differences), the dipoles, the Mayer bond orders and the Hirshfeld charges, whose free atoms are spherical, spin-restricted Hartree–Fock ones.", "energies": "Single points on those structures in def2-TZVPD, with no counterpoise correction. ωB97M-V is the main method, and each molecule has the spin that is lowest in it. Open shells are unrestricted, and so is a singlet saddle, pair's complex or molecule with a partly filled d shell, where ωB97X-D3(BJ) finds that lower. Those states were tested for stability only in that functional, from which the others start. The d⁰ molecules of Cr, Ru and Os were tested too, unless a doubt says otherwise, but are taken as open shells only where all four functionals prefer that by 8 kJ/mol or more, since exact exchange favours it. Other singlet molecules are restricted and untested. r²SCAN has no exact exchange, and usually puts barriers too low. Spin–orbit coupling is left out, but for the levels of free O, OH and halogen atoms, which are from separate first-order PBE0 runs in our DFT code.", "CCSD(T)": "On restricted Hartree–Fock orbitals with a frozen core, in def2-TZVPP, plus MP2's change on going to def2-QZVPP. It isn't extrapolated to a complete basis. Transition metals' outer s and p shells, and the d shells of Ga to Br and In to I, are correlated in these valence bases with no counterpoise correction, which overbinds their saddles and complexes (by up to 26 kJ/mol, or 39%, in a few tests in MP2).", "thermal_terms": "Ideal gases at 1 bar, of rigid rotors with unscaled harmonic vibrations, each in one conformer. The entropy of modes under about 100 cm⁻¹ is damped by Grimme's formula. All the methods share these terms.", "rates": "Transition-state theory from the free reactants over each saddle, with Eckart's tunnelling. That is in series with their meeting, as hard spheres 5 Å across, and with the products' parting, by detailed balance with such a meeting (or for a single product, with its falling apart at kT/h). They're forward rates, in the limit of high pressure, with any complex in a steady state. An error of 10 kJ/mol changes one eightfold at 300 °C. The shared entropies' error can be tenfold too, and isn't in the spread."}, "known_errors": ["Against measurements on small molecules, ωB97M-V missed three of our five marks. Its reaction enthalpies are off by 7 kJ/mol on average (8%) in 27 cases with no transition metal, which passed, and by 20 (24%) in 14 with one, which missed. Its 16 rates of abstraction are off threefold on average, which passed. Its 12 other rates are off twentyfold, and their changes between like cases by 106%, which missed. The worst are its only two of transition metals: Ti(NMe2)4 with NH3 is ten million times too slow, for no known reason, and Fe(CO)4 with H2, which changes spin, 20,000 times too fast. Its 20 activation energies are off by 7 kJ/mol (42%), which missed. In that order CCSD(T), which lacks that Ti case, is off by 6%, 16%, elevenfold, eightfold and 21%. Four more cases have no calculated rate. Nearly all the rates are of silanes and germanes, and none is of Mo, W, Ru, Rh or Ir, nor of an exchange between centres, a silylation, an addition to an oxo or a transfer of O.", "In 47 random cases with a rate, most of them small, a separate search from other random starts gave one over ten times higher in 1 (2%), by 300,000 times, and over ten times lower in 2.", "DFT refines only the potential's lowest saddle for a stage, unless that fails. "], "molecules": {"HfH(CH3O)3": {"spin": "singlet", "reacting_bonds": ["Hf–O 1.92 Å, order 1.02"], "charges_e": ["Hf +0.79"], "dipole_D": 2.86, "symmetry_number": 3}, "H2": {"spin": "singlet", "reacting_bonds": ["H–H 0.76 Å, order 1.00"], "dipole_D": 0.0, "symmetry_number": 2}, "HfH2(CH3O)2": {"spin": "singlet", "reacting_bonds": ["Hf–H 1.87 Å, order 0.95"], "charges_e": ["Hf +0.74"], "dipole_D": 3.27, "symmetry_number": 2}, "CH3OH": {"spin": "singlet", "reacting_bonds": ["H–O 0.96 Å, order 0.98"], "dipole_D": 1.78, "symmetry_number": 1}}, "reaction_enthalpy_at_298_K_kJ_mol": {"ωB97M-V": 173.5, "PW6B95-D3(BJ)": 178.4, "PBE0-D3(BJ)": 171.3, "r²SCAN-D4": 184.6, "CCSD(T)": 181.7, "range": "13.3 kJ/mol, 7% of their mean size", "signs": "agree"}, "of_which_zero_point_kJ_mol": 14.9, "reaction_entropy_at_298_K_J_mol_K": 52.6, "ωB97M-V_reaction_free_energy_at_1_bar_kJ_mol": {"100 °C": 152.9, "200 °C": 146.4, "300 °C": 140.1, "400 °C": 133.8}, "paths": [{"whole_spin": "singlet", "tries": 160, "path": "The lowest found. A lower one may exist.", "stages": [{"saddle_between": "the reactants' complex and the products' complex, by descents on the potential, whose saddle is like this one", "imaginary_mode_cm-1": "1110i", "enthalpy_over_the_free_reactants_at_298_K_kJ_mol": {"ωB97M-V": 133.6, "PW6B95-D3(BJ)": 137.3, "PBE0-D3(BJ)": 122.8, "r²SCAN-D4": 124.3, "CCSD(T)": 136.8, "range": "14.5 kJ/mol, 11% of their mean size", "signs": "agree"}, "of_which_zero_point_kJ_mol": 10.8, "entropy_at_298_K_J_mol_K": -113.2, "parting": ["Hf–O 2.16 Å, order 0.52", "H–H 1.06 Å, order 0.44"], "forming": ["Hf–H 2.09 Å, order 0.47", "H–O 1.20 Å, order 0.41"], "other_bonds_between_the_two": ["Hf–H 2.13 Å, order 0.19"], "charge_on_the_first_reactants_atoms_e": 0.03, "structure_Å": "Hf 0.00 0.00 0.00; C 3.21 0.07 0.68; H 3.51 -0.41 1.62; H 3.64 1.09 0.65; H 3.63 -0.51 -0.16; O 1.81 0.14 0.59; C -0.25 -1.66 -2.85; H -0.90 -2.54 -2.67; H -0.73 -1.03 -3.62; H 0.71 -2.02 -3.24; O -0.07 -0.94 -1.67; C -2.29 1.36 1.96; H -2.45 1.47 3.05; H -3.22 0.98 1.50; H -2.06 2.34 1.53; O -1.21 0.47 1.73; H -0.52 1.67 -0.66; H -1.38 -0.69 1.47; H -1.10 -1.54 0.90"}], "lowest_complexes_found": [{"what": "the products' complex", "enthalpy_over_the_free_reactants_at_298_K_kJ_mol": {"ωB97M-V": 104.2, "PW6B95-D3(BJ)": 114.0, "PBE0-D3(BJ)": 106.1, "r²SCAN-D4": 114.0, "range": "9.8 kJ/mol, 9% of their mean size", "signs": "agree"}, "entropy_at_298_K_J_mol_K": -110.9, "parting": ["Hf–O 2.32 Å, order 0.29", "H–H 2.35 Å, order 0.00"], "forming": ["Hf–H 1.90 Å, order 0.94", "H–O 0.97 Å, order 0.94"], "charge_on_the_first_reactants_atoms_e": 0.03}]}], "rates": {"°C": [100, 200, 300, 400], "log10_rate_constant_cm3_per_molecule_and_s": {"ωB97M-V": [-31.2, -26.9, -24.2, -22.3], "PW6B95-D3(BJ)": [-31.8, -27.3, -24.5, -22.6], "PBE0-D3(BJ)": [-30.5, -25.8, -23.2, -21.4], "r²SCAN-D4": [-32.3, -26.8, -23.5, -21.6], "CCSD(T)": [-32.1, -27.3, -24.5, -22.5], "range": [1.8, 1.5, 1.3, 1.2]}, "ωB97M-V_log10_chance_per_collision": [-22.4, -18.1, -15.5, -13.6], "ωB97M-V_limited_at_300_°C_by": "a saddle", "ωB97M-V_tunnelling_factor_at_the_highest_saddle": [1.0, 1.0, 1.0, 1.0]}, "run_times": ["search over shapes, conformers and spins, with the learned potential OrbMol-v2, 4 runs (2 to 17 atoms): 12 to 34 s each on 4 vCPUs (AMD EPYC, Intel Xeon).", "ωB97X-D3(BJ) relaxations and vibrations, and single points in four functionals, in PySCF, 2 runs (13 to 17 atoms): 307 to 658 s each on 8 vCPUs (AMD EPYC).", "ωB97X-D3(BJ) relaxations and vibrations, and single points in four functionals, in PySCF, 2 runs (2 to 6 atoms): 8 to 31 s each on 4 vCPUs (AMD EPYC).", "search for a reaction's path, with the learned potential OrbMol-v2, 2 runs (19 atoms): 497 to 502 s each on 16 vCPUs (AMD EPYC).", "ωB97X-D3(BJ) saddle search and vibrations, and single points in four functionals, in PySCF (19 atoms): 1,349 s on 8 vCPUs (AMD EPYC).", "ωB97X-D3(BJ) relaxation of a complex, its vibrations, and single points in four functionals, in PySCF (19 atoms): 1,586 s on 8 vCPUs (AMD EPYC).", "CCSD(T) in a triple-zeta basis, and MP2 in that and a quadruple-zeta one, in PySCF, 2 runs (17 to 19 atoms): 2,467 to 3,507 s each on 32 vCPUs (AMD EPYC, Intel Xeon).", "CCSD(T) in a triple-zeta basis, and MP2 in that and a quadruple-zeta one, in PySCF, 2 runs (2 to 6 atoms): 4 to 21 s each on 4 vCPUs (AMD EPYC).", "CCSD(T) in a triple-zeta basis, and MP2 in that and a quadruple-zeta one, in PySCF (13 atoms): 1,417 s on 16 vCPUs (Intel Xeon)."]}